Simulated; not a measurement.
{"series": "Substitutional Sb at the 1/2⟨110⟩ edge dislocation in fcc elements", "what_changes": "the host", "about": "These values are gathered from the members' own records, and the series may have further members that aren't given here. A pair of members is compared in the methods that have both. The methods disagree on it if two put it in opposite orders, each by more than any stated margin, and it's otherwise too close to tell if one is within that margin. Signs are counted likewise. A percentage is null where the mean size is within the margin. Agreement between methods doesn't show that they're right.", "quantities": [{"quantity": "the binding energy at the best place found, in eV (positive for attraction)", "methods_and_checks": ["Plane-wave PAW DFT, on periodic arrays of dislocations 1 to 4 nm apart. PBEsol relaxed the structures, or RPBE those of Fe, Co and Ni, and the other methods are single points. This kind of calculation narrowly missed its check against measurements. r²SCAN gave 9 of 13 bindings within a factor of 1.5 (median error 18%), while H in Al, N in Fe, O in Ta and Ag in Al were 36 to 70% too weak. Differences between like cases had 13 of 16 signs right, but a median error of 53%, where 50% was allowed. That covers only the hosts Al, Fe, Ni, Cu, Ag, Ta and W."], "members": [{"member": "Al"}, {"member": "Ni"}, {"member": "Cu", "RPBE": 0.4}, {"member": "Rh"}, {"member": "Pd", "RPBE": 0.14}, {"member": "Ag", "RPBE": 0.17}, {"member": "Ir"}, {"member": "Pt", "RPBE": 0.8}, {"member": "Au", "note": "Its record lists doubts."}]}]}